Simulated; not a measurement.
{"film": "amorphous In–Ga–Zn oxide (In:Ga:Zn = 2:1:2)", "defect": "one F in place of an O", "series": "F atoms in place of O in amorphous In–Ga–Zn oxide (In:Ga:Zn = 2:1:2), from site to site", "method": "Plane-wave PAW DFT in our DFT code, at the one k-point (¼, ¼, ¼) and at the film's own fixed lattice. r²SCAN found the structures, with the middle of a smooth cutoff at 330 eV in the searches and then at 540 eV. HSE06, DD-PBE0 and HISS are single points at those structures, at 510 eV. DD-PBE0 has 1/ε∞ = 0.265 of exact exchange, by the film's calculated ε∞, and HISS is a double range-separated hybrid. An even number of electrons was relaxed without spin, and then tested for a lower magnetic state in r²SCAN, but not in the hybrids. \"HSE06, relaxed\" is no single point, but has each structure converged again in HSE06. At each charge DFT relaxed starting structures about the site. Where a first round of those gave a form of the wanted sort, with an even number of electrons, a learned potential proposed more. The lowest form of that sort was taken, which needn't be the lowest in the cell. Where hops were searched, it then settled, step by step, into any lower minimum that it reaches with its charge kept, either over less than 0.2 eV or, if that minimum is no hop away, by a way no higher than its lowest hop. The film wasn't annealed about it. At +1 it's the ion F⁻ at the chosen O's site, or within 2.5 Å of it. At −1, r²SCAN searched for a form that traps two further electrons on metals, of which one lies within 4.2 Å of that site or of the ion. Where there is none, or the level (+1/−1) lies over the conduction edge, it's a shallow donor as far as this search shows, and any such trap is at most metastable. Its starts had the ion at or beside its site, so that form and level are for an ion that has had no time to diffuse away. Parting into a neutral vacancy and a distant ion is often lower, and is estimated apart, where both were calculated. That adds the vacancy's formation energy to that of the added ion that is its cell's lowest in r²SCAN, with no interaction or barrier. Charge 0 wasn't searched, since all three traps of one electron that we tested gave it to the band in a larger cell. A hop moves the defect by over 1.5 Å, or changes which anions are bonded to each other. It keeps its charge all the way, and in r²SCAN has a barrier back of at least 0.15 eV. Ways on which the charge leaves for a band weren't aimed at, and don't count. A move of under 2.5 Å counts only if the ion both loses a metal and gains one. Changing places with an O was hardly searched. A hop may only cross the void that it's in, and leaving that can take several times as much, so the lowest doesn't show how mobile it is. Its hops were aimed at places between the film's atoms. Most leave its own site vacant, though an O may move in. Those by way of a second vacancy, which may be far lower, weren't searched. A hop's barrier is r²SCAN's highest saddle over the start, with no zero-point energy or correction for images. Where it has several, those within 0.1 eV of that one were tested too, and some lower ones, as where its prefactor is large. Its rate adds the waiting time over any of them that lengthens the wait by a quarter or more in some method. An untested one may still be the slowest. A rate is along that one way, and counts no time in any minimum but the start. A hop's end may fall further. A single hop may be undone, so these aren't the activation energies of diffusion. Climbing-image nudged elastic bands (NEBs) ran towards the likeliest neighbouring minima. A saddle was sought at each hump, and any that converged was relaxed down both sides, until saddles, or NEBs with no hump, joined the two ends, or a few rounds had run. The lowest hops found are given, with each sort of end in turn. Rates are from harmonic transition-state theory with quantum modes and no thermal expansion, times Skodje and Truhlar's tunnelling factor for a parabolic barrier. A prefactor is one saddle's rate divided by exp(−barrier/kT), so it includes the zero-point energy, which the barrier leaves out. Every method's rate has r²SCAN's prefactor, in which any other mode within 15 cm⁻¹ of zero counts as 15. The modes are the whole cell's, at the lower cutoff. Structures and charges are r²SCAN's. A way that was still unjoined after a few rounds of NEBs was dropped, unless those put it under every joined hop, in which case more were run. In, Ga and Zn count as bonded to O, F or N within 2.65, 2.35 and 2.5 Å, and to Cl within 0.35 more. Two anions are bonded within 2.1 Å, or 2.3 with Cl. A metal's count of O leaves out an added O₂. Its bond to O is broken or made if it passes that length by 0.15 Å on both sides.", "film's_making": "The film is modelled by 7 cubic, periodic and stoichiometric cells of 161 atoms, with no surface and no hydrogen of their own. A learned potential cooled each from a melt, at 10 K/ps from 1,900 to 700 K, at no pressure. 1 more of this film's cells was dropped for beginning to crystallise. r²SCAN relaxed the cells to zero pressure, though a cube keeps a shear stress of about 1 GPa, and aged them: it put a vacancy (neutral, and +2) or a proton at each O, or a hydride beside each metal atom, relaxed, undid that and relaxed again, and kept any form that was over 0.04 eV lower with no O–O or metal–metal bond. A wider search can still find lower ones. A sputtered or ALD film isn't made so, and its structure may differ.", "known_errors": "At 14 sites of seven such defects in two compositions, r²SCAN's search was repeated with about twice the starts and paths. Two, of F and Cl in an O's place, found lower starts and hadn't ended. Of the others' 14 lowest barriers, eight stayed within 0.05 eV, and six fell, by 3 to 23%, so a lower hop is often missed. Converged again in cells four times as large, in r²SCAN at the lower cutoff, 13 barriers moved by 0.06 eV (root mean square; 4% of their mean), and one of them by about 20%. Another, which moves 26 atoms, didn't converge there. At the same structures, 94 r²SCAN barriers, none of them O₂'s, differed in VASP by 0.05 eV (root mean square; 4% of their mean), and the oxide ion's by 9%. Against the RPA at the same structures, 131 barriers of F, Cl, N₂ and the oxide ion differed by 8% in r²SCAN, 4% in HSE06, 5% in DD-PBE0 and 14% in HISS (root mean squares, over their mean of 1.3 eV). These defects' prefactors weren't tested, and nor was the harmonic approximation.", "lab_check": "We know of no measured barrier or rate that is surely this defect's, so these values are unchecked.", "cell": {"atoms": "In28 Ga14 Zn28 O91", "side_Å": 12.62, "film's_density_g/cm³": 6.03}, "site": "cell 3, site 140 (In2Zn2), an O that was chosen at random, apart from its cell's others", "charges": [{"charge": "+1", "start": {"it_is": "a fluoride ion", "its_anions": [{"atom": "F", "its_metals_(and_how_many_O_each_has)": "Zn at 2.00 Å (3 O), Zn at 2.11 Å (3 O), In at 2.24 Å (5 O)", "Bader_charge_e": -0.8}]}, "search": "18 relaxations at neighbouring places, 17 NEBs and 16 saddles, some of which may be the same", "hops": [{"hop": "F moves to another place", "its_move_Å": 3.35, "its_metals": {"kept": "Zn", "lost": "InZn", "gained": "GaZn"}, "from_its_site_at_the_start_and_the_end_Å": [0.2, 3.3], "an_O_ends_within_1_Å_of_where_it_was": true, "saddles_on_the_way": 3, "film's_change": {"furthest_move": "F by 3.35 Å", "move_over_0.5_Å": "1 F, 2 O and 1 Zn", "bonds_broken": "1 In–O, 1 Ga–O and 2 Zn–O", "bonds_made": "1 In–O, 1 Ga–O and 2 Zn–O"}, "saddle": {"its_unstable_mode_moves_most": "F", "its_anions": [{"atom": "F", "its_metals_(and_how_many_O_each_has)": "Zn at 1.83 Å (4 O), In at 2.39 Å (5 O)", "Bader_charge_e": -0.79}], "atoms_within_3.5_Å_of_the_moving_F_xyz": "F 0.00 0.00 0.00; Zn 0.71 1.68 -0.19; In -1.71 -1.43 -0.87; O -1.19 -1.74 1.15; O 0.03 -1.68 -2.01; Zn 1.02 -0.08 -2.52; Zn 1.62 -2.18 -0.84; O 0.37 1.70 -2.30; O 1.06 1.84 2.09; O -2.38 0.45 -1.96; O 2.78 0.02 -1.50; Zn -2.02 -0.57 2.37; Zn -1.48 2.18 -1.82; O -0.66 3.15 -0.23; O -1.67 1.43 2.61; Ga -1.42 2.85 1.42", "imaginary_wavenumber_cm⁻¹": 111}, "end": {"it_is": "a fluoride ion", "its_anions": [{"atom": "F", "its_metals_(and_how_many_O_each_has)": "Zn at 1.99 Å (4 O), Ga at 2.00 Å (4 O), Zn at 2.28 Å (4 O)", "Bader_charge_e": -0.8}]}, "end_over_the_start_eV": {"r²SCAN": -0.52, "HSE06": -0.56, "DD-PBE0": -0.56, "HISS": -0.61}, "barrier_eV": {"r²SCAN": 1.8, "HSE06": 1.7, "DD-PBE0": 1.7, "HISS": 1.64}, "barrier's_range_across_methods": {"eV": 0.16, "percent_of_their_mean": 9}, "zero-point_change_eV": 0.05, "rates": {"100 °C": {"prefactor_THz": 1.0, "log10_of_the_rate_per_second": {"r²SCAN": -12.3, "HSE06": -11.0, "DD-PBE0": -10.9, "HISS": -10.2}, "range_in_decades": 2.1}, "250 °C": {"prefactor_THz": 1.4, "log10_of_the_rate_per_second": {"r²SCAN": -5.2, "HSE06": -4.2, "DD-PBE0": -4.2, "HISS": -3.7}, "range_in_decades": 1.5}, "400 °C": {"prefactor_THz": 1.6, "log10_of_the_rate_per_second": {"r²SCAN": -1.3, "HSE06": -0.5, "DD-PBE0": -0.5, "HISS": -0.1}, "range_in_decades": 1.2}}}], "barriers_of_the_other_hops_that_were_found,_in_r²SCAN_at_the_lower_cutoff_eV": [2.53, 3.17, 3.33, 3.38], "notes": ["r²SCAN's search also met a minimum 0.65 eV under the start, with the defect 3.2 Å away and 6 of the atoms moved by over 0.5 Å.", "At the start, relaxing in HSE06 led to another structure, with a move of 0.7 Å, so that has no value."]}], "note_on_the_runs": "A run of rough relaxations has up to four, with the time of all and the steps of the longest.", "run_times": ["rough r²SCAN relaxations of a search, in our DFT code, 5 runs (161 atoms): 358 to 722 s each on 4 vCPUs (AMD EPYC).", "rough r²SCAN bands, with their saddles and descents, in our DFT code, 17 runs (161 atoms): 434 to 4,476 s each on 4 vCPUs (AMD EPYC, Intel Xeon).", "r²SCAN saddle search and single point, in our DFT code (161 atoms): 615 s on 8 vCPUs (Intel Xeon).", "single points in HSE06, DD-PBE0, HISS, with the search for lower states, in our DFT code, 2 runs (161 atoms): 42 to 63 s each on one H100.", "HSE06 saddle search and single point, in our DFT code (161 atoms): 34 s on one H100.", "r²SCAN relaxation and single point, in our DFT code (161 atoms): 144 s on 8 vCPUs (AMD EPYC).", "HSE06 relaxation and single point, in our DFT code (161 atoms): 21 s on one H100.", "the whole cell's rough r²SCAN force constants, by finite differences, in our DFT code, 2 runs (161 atoms): 189 to 203 s each on one H100."]}